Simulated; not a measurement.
{"formula": "TlInPo2", "space_group": "I4/mcm", "property": "band gap", "method": {"name": "HSE06, without phonons or spin–orbit coupling, but for the values that name the coupling", "program": "dft", "known_error": "In our tests on 56 compounds of Tl, Pb or Bi, HSE06 without spin–orbit coupling missed the measured gap by 0.5 eV on average, and was usually too wide."}, "notes": ["HSE06's band edges were sought on its k-mesh, at points where the ground state's bands lie at or near their edges, and where its own levels pointed to a narrower gap. So a place that symmetry doesn't fix is usually taken from those bands, and is only rough.", "The change that spin–orbit coupling makes to the gap is from HSE06 made self-consistent with it.", "The gap with the coupling is the one to compare with measurement.", "In our tests on 16 gaps under 4 eV, HSE06 with the coupling was 0.2 eV narrower than measured on average, and it can be 1 eV narrower in an ionic crystal.", "Coordinates of k are in the reciprocal axes of the conventional cell.", "The remaining notes are on the crystal's structure and ground state.", "Rough estimates, from structures that learned potentials relaxed, put some other structures of this formula higher, and DFT didn't calculate them.", "Nearly all the compounds of Po from which the hull is built are copies of like elements' compounds, so a missing competing phase is likelier than usual.", "The ground state's two gaps alone don't show whether spin–orbit coupling has inverted the bands."], "caution": "Some of these results are doubtful; see the notes after them.", "values": {"band_gap_eV": 0.46, "gap_type": "indirect", "valence_top_at": "zone-boundary point k = (1, 0, 0)", "conduction_bottom_at": "near k = (0.5, 0.5, 0.27)", "least_direct_gap_eV": 0.61, "least_direct_gap_at": "near k = (1, 0, 0.11)", "band_gap_with_spin_orbit_eV": 0.25, "least_direct_gap_with_spin_orbit_eV": 0.31}, "structure": {"cell": {"a": 8.677, "c": 7.33}, "sites": [["Tl", "4a", 0, 0, 0.25], ["In", "4b", 0, 0.5, 0.25], ["Po", "8h", 0.1855, 0.6855, 0]], "relaxed_in": "r²SCAN+rVV10", "starting_structure": "a guess, made by putting other elements into another crystal's structure, with its cell estimated from like compounds, by learned potentials and a fit to DFT's volumes"}, "ground_state": {"method": "r²SCAN+rVV10", "program": "dft", "energy_above_hull_meV_per_atom": 0, "band_gap_eV": 0.31, "band_gap_with_spin_orbit_eV": 0.14, "magnetic_order": "none"}, "notes_on_the_results": {"notes": ["In so narrow a gap the coupling may have inverted the bands, which this calculation doesn't check."]}, "run_times": {"this_property": ["HSE06 single point with band energies, 2 runs (8 atoms): 25 s (63 k-points, bands at 4 k-points) and 25 s (45 k-points, bands at 5 k-points) on 16 vCPUs (AMD EPYC).", "HSE06+SOC single point with band energies, 3 runs (8 atoms, 45 k-points): from 5.6 min (bands at 4 k-points) to 18 min (bands at 10 k-points) on 32 vCPUs (Intel Xeon), summing to 38 min.", "Together these used 21 vCPU-hours."]}}